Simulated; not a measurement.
{"reaction": "AlF3 + HCOOH → Al(HCOO)F2 + HF", "what": "Protolysis in the gas: the HCOO of HCOOH takes the place of F on Al, and that leaves with its H.", "abbreviations": {"HCOO": "formate"}, "about": "One reaction of two uncharged molecules in the gas. The first is a precursor for atomic layer or chemical vapour deposition, a fragment of one or the product of its earlier exchanges, and the other a co-reactant, etchant, by-product or radical that it may meet. Such reactions run where doses overlap, and are only analogues of those on a surface. The reaction was listed by rule, so the same pair may react faster in another way, and its molecules may never have been made. Each is taken as a monomer, though some, such as BH3 and many of Al's, dimerise. Formulas show which atoms are joined, and no multiple bonds.", "method": {"program": "PySCF 2.15.1, in Gaussian basis sets with density fitting. Elements beyond Kr have scalar-relativistic core potentials, and lighter ones no relativity.", "search": "The learned potential OrbMol-v2 searched each molecule's shapes, conformers and spins. It sought the path from random guesses with the bonds half made, and by drawing the free molecules together, and followed each saddle down on both sides. Isomers of one complex are taken to interconvert freely.", "structures": "The lowest few forms of each molecule and the lowest path's saddles were relaxed in ωB97X-D3(BJ), in def2-TZVP with def2-SVP on C and H. So were that path's intermediates, and the reactants' complex and the deepest one where the potential binds them by over 34 kJ/mol, in one whole spin. That functional also gave the harmonic vibrations (by finite differences), the dipoles, the Mayer bond orders and the Hirshfeld charges, whose free atoms are spherical, spin-restricted Hartree–Fock ones.", "energies": "Single points on those structures in def2-TZVPD, with no counterpoise correction. ωB97M-V is the main method, and each molecule has the spin that is lowest in it. Open shells are unrestricted, and so is a singlet saddle, pair's complex or molecule with a partly filled d shell, where ωB97X-D3(BJ) finds that lower. Those states were tested for stability only in that functional, from which the others start. The d⁰ molecules of Cr, Ru and Os were tested too, unless a doubt says otherwise, but are taken as open shells only where all four functionals prefer that by 8 kJ/mol or more, since exact exchange favours it. Other singlet molecules are restricted and untested. r²SCAN has no exact exchange, and usually puts barriers too low. Spin–orbit coupling is left out, but for the levels of free O, OH and halogen atoms, which are from separate first-order PBE0 runs in our DFT code.", "CCSD(T)": "On restricted Hartree–Fock orbitals with a frozen core, in def2-TZVPP, plus MP2's change on going to def2-QZVPP. It isn't extrapolated to a complete basis. Transition metals' outer s and p shells, and the d shells of Ga to Br and In to I, are correlated in these valence bases with no counterpoise correction, which overbinds their saddles and complexes (by up to 26 kJ/mol, or 39%, in a few tests in MP2).", "thermal_terms": "Ideal gases at 1 bar, of rigid rotors with unscaled harmonic vibrations, each in one conformer. The entropy of modes under about 100 cm⁻¹ is damped by Grimme's formula. All the methods share these terms.", "rates": "Transition-state theory from the free reactants over each saddle, with Eckart's tunnelling. That is in series with their meeting, as hard spheres 5 Å across, and with the products' parting, by detailed balance with such a meeting (or for a single product, with its falling apart at kT/h). They're forward rates, in the limit of high pressure, with any complex in a steady state. An error of 10 kJ/mol changes one eightfold at 300 °C. The shared entropies' error can be tenfold too, and isn't in the spread."}, "known_errors": ["Against measurements on small molecules, ωB97M-V missed three of our five marks. Its reaction enthalpies are off by 7 kJ/mol on average (8%) in 27 cases with no transition metal, which passed, and by 20 (24%) in 14 with one, which missed. Its 16 rates of abstraction are off threefold on average, which passed. Its 12 other rates are off twentyfold, and their changes between like cases by 106%, which missed. The worst are its only two of transition metals: Ti(NMe2)4 with NH3 is ten million times too slow, for no known reason, and Fe(CO)4 with H2, which changes spin, 20,000 times too fast. Its 20 activation energies are off by 7 kJ/mol (42%), which missed. In that order CCSD(T), which lacks that Ti case, is off by 6%, 16%, elevenfold, eightfold and 21%. Four more cases have no calculated rate. Nearly all the rates are of silanes and germanes, and none is of Mo, W, Ru, Rh or Ir, nor of an exchange between centres, a silylation, an addition to an oxo or a transfer of O.", "In 47 random cases with a rate, most of them small, a separate search from other random starts gave one over ten times higher in 1 (2%), by 300,000 times, and over ten times lower in 2.", "DFT refines only the potential's lowest saddle for a stage, unless that fails. "], "molecules": {"AlF3": {"spin": "singlet", "reacting_bonds": ["Al–F 1.64 Å, order 1.15"], "charges_e": ["Al +0.86"], "dipole_D": 0.0, "symmetry_number": 6}, "HCOOH": {"spin": "singlet", "reacting_bonds": ["H–O 0.97 Å, order 0.95"], "dipole_D": 1.52, "symmetry_number": 1}, "Al(HCOO)F2": {"spin": "singlet", "reacting_bonds": ["Al–O 1.89 Å, order 0.66; summed over that group's 2 donor atoms, 1.31"], "charges_e": ["Al +0.70"], "dipole_D": 3.56, "symmetry_number": 2}, "HF": {"spin": "singlet", "reacting_bonds": ["H–F 0.93 Å, order 0.97"], "dipole_D": 1.9, "symmetry_number": 1}}, "reaction_enthalpy_at_298_K_kJ_mol": {"ωB97M-V": -36.9, "PW6B95-D3(BJ)": -37.6, "PBE0-D3(BJ)": -37.3, "r²SCAN-D4": -36.7, "CCSD(T)": -36.4, "range": "1.2 kJ/mol, 3% of their mean size", "signs": "agree"}, "of_which_zero_point_kJ_mol": -5.1, "reaction_entropy_at_298_K_J_mol_K": -28.1, "ωB97M-V_reaction_free_energy_at_1_bar_kJ_mol": {"100 °C": -26.5, "200 °C": -23.9, "300 °C": -21.6, "400 °C": -19.4}, "paths": [{"whole_spin": "singlet", "tries": 192, "path": "The lowest found. A lower one may exist.", "stages": [{"saddle_between": "the reactants' complex and the products' complex, by descents in DFT", "imaginary_mode_cm-1": "234i", "enthalpy_over_the_free_reactants_at_298_K_kJ_mol": {"ωB97M-V": -49.8, "PW6B95-D3(BJ)": -48.2, "PBE0-D3(BJ)": -47.6, "r²SCAN-D4": -53.5, "CCSD(T)": -46.1, "range": "7.4 kJ/mol, 15% of their mean size", "signs": "agree"}, "of_which_zero_point_kJ_mol": 1.2, "entropy_at_298_K_J_mol_K": -158.1, "parting": ["Al–F 2.00 Å, order 0.41", "H–O 1.72 Å, order 0.05"], "forming": ["Al–O 1.86 Å, order 0.72; summed over that group's 2 donor atoms, 1.04", "H–F 0.96 Å, order 0.85"], "charge_on_the_first_reactants_atoms_e": -0.07, "structure_Å": "Al 0.00 0.00 0.00; F 0.51 0.96 1.23; F 0.71 -1.73 0.73; F 0.80 -0.18 -1.43; O -1.75 0.46 -0.44; C -2.34 -0.40 0.28; H -3.44 -0.40 0.32; O -1.67 -1.23 0.94; H -0.13 -1.99 1.10"}], "lowest_complexes_found": [{"what": "the reactants' complex", "enthalpy_over_the_free_reactants_at_298_K_kJ_mol": {"ωB97M-V": -160.5, "PW6B95-D3(BJ)": -158.7, "PBE0-D3(BJ)": -161.9, "r²SCAN-D4": -167.7, "range": "9.0 kJ/mol, 6% of their mean size", "signs": "agree"}, "entropy_at_298_K_J_mol_K": -163.1, "parting": ["Al–F 1.71 Å, order 0.86", "H–O 1.01 Å, order 0.84"], "forming": ["Al–O 1.88 Å, order 0.61", "H–F 1.55 Å, order 0.14"], "charge_on_the_first_reactants_atoms_e": -0.25}]}], "rates": {"°C": [100, 200, 300, 400], "log10_rate_constant_cm3_per_molecule_and_s": {"ωB97M-V": [-9.4, -9.5, -9.9, -10.4], "PW6B95-D3(BJ)": [-9.4, -9.6, -10.1, -10.5], "PBE0-D3(BJ)": [-9.4, -9.6, -10.1, -10.6], "r²SCAN-D4": [-9.4, -9.4, -9.7, -10.1], "CCSD(T)": [-9.4, -9.7, -10.2, -10.7], "range": [0.0, 0.3, 0.5, 0.6]}, "ωB97M-V_log10_chance_per_collision": [0.0, -0.2, -0.6, -1.1], "ωB97M-V_limited_at_300_°C_by": "a saddle", "ωB97M-V_tunnelling_factor_at_the_highest_saddle": [1.0, 1.0, 1.0, 1.0]}, "doubts": ["Some of these results are doubtful; see the notes after them."], "notes_on_the_results": {"doubts": ["Its highest saddle lies below the free reactants in electronic energy, where transition-state theory overstates the rate. No barrier was sought on the way into the complex before it.", "At 100 °C and 1 bar a complex's free energy in ωB97M-V is 73 kJ/mol under both the free reactants' and the products'. So once collisions have cooled it the pair can be held there, and the products may come far more slowly than this rate, which counts only free reactants."]}, "run_times": ["search over shapes, conformers and spins, with the learned potential OrbMol-v2, 4 runs (2 to 7 atoms): 12 to 31 s each on 4 vCPUs (AMD EPYC).", "ωB97X-D3(BJ) relaxations and vibrations, and single points in four functionals, in PySCF, 3 runs (2 to 5 atoms): 10 to 63 s each on 4 vCPUs (AMD EPYC).", "ωB97X-D3(BJ) relaxations and vibrations, and single points in four functionals, in PySCF (7 atoms): 178 s on 8 vCPUs (AMD EPYC).", "search for a reaction's path, with the learned potential OrbMol-v2, 2 runs (9 atoms): 105 to 272 s each on 16 vCPUs (Intel Xeon).", "ωB97X-D3(BJ) saddle search and vibrations, and single points in four functionals, in PySCF (9 atoms): 646 s on 8 vCPUs (AMD EPYC).", "ωB97X-D3(BJ) relaxation of a complex, its vibrations, and single points in four functionals, in PySCF (9 atoms): 451 s on 8 vCPUs (AMD EPYC).", "CCSD(T) in a triple-zeta basis, and MP2 in that and a quadruple-zeta one, in PySCF (9 atoms): 655 s on 16 vCPUs (AMD EPYC).", "CCSD(T) in a triple-zeta basis, and MP2 in that and a quadruple-zeta one, in PySCF, 3 runs (2 to 5 atoms): 4 to 43 s each on 4 vCPUs (AMD EPYC).", "CCSD(T) in a triple-zeta basis, and MP2 in that and a quadruple-zeta one, in PySCF (7 atoms): 248 s on 8 vCPUs (AMD EPYC)."]}